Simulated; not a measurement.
{"property": "how strain changes a point defect's energies", "host": "4H-SiC", "formula": "SiC", "defect": "Al on a site of Si paired with F on a site of C", "symbol": "Al_Si–F_C", "method": "Plane-wave PAW DFT, in a supercell of 160 sites with one k-point away from Γ, Gaussian smearing of 0.01 eV and no symmetry, at 0 K and without vibrations, dispersion or spin–orbit coupling. Each charge starts from its own lowest site, structure and spin, which a search of many sites, rebonded shapes and random moves had found in r²SCAN and HSE06, without strain and with an older build. HSE06 relaxed the atoms to 0.005 eV/Å without strain, and to 0.01 at each strain of the series. DD-r²SCAN and r²SCAN each moved the atoms again, without strain. Each method has its own lattice and elastic constants, and its cutoff's middle is 510 eV in HSE06, 570 eV in DD-r²SCAN and 570 eV in r²SCAN. DD-r²SCAN is a dielectric-dependent global hybrid on r²SCAN, whose 15.1% of exact exchange is the inverse of r²SCAN's optical permittivity. G₀W₀ gives only the slope of the host's gap, on r²SCAN's orbitals and lattice and among 6×6×2 k-points. Each relaxed cell was searched for lower electronic states. A strained one starts from the unstrained structure and magnetic order, so another form may come lower under strain. Dipoles come from the stress less the perfect supercell's, averaged over the defect's own symmetry. Charged formation energies have Kumagai and Oba's correction, with r²SCAN's static permittivity and its slope in the strain. Their dipoles take the band edge's own slope, in place of the program's estimated offset.", "known_error": "Against measurements, and as a share of their mean size, HSE06 missed the volumes of 12 dopants in Si, Ge, GaAs and diamond by 20% on average, the pressure shifts of 16 levels in Si, Ge, GaAs and InP by 19%, and the traceless dipoles of 6 defects in Si and diamond by 26%, with every clear sign right. Most of those levels' shifts are largely the band's own. No other host was checked, and so no oxide or nitride.", "definitions": "Strain and stress are positive in tension. The conventional cell's a lies along x and its b in the plane of x and y, and tensors are listed as xx, yy, zz, yz, xz and xy. The elastic dipole is minus the formation energy's slope in the strain, with the atoms' chemical potentials fixed. The relaxation volume is that energy's slope in the pressure, where 1 Å³ is 6.24 meV/GPa. It's the crystal's change of volume at a fixed number of sites. An atom's listed neighbours are only its nearest, and may leave out bonds that are over about a tenth longer. A charged defect's values depend on where its electrons go, and have the Fermi level tied to the valence band's top unless they name the conduction band. Where a strain splits either edge, dipoles and slopes take its mean, while the series takes the highest valence state and the lowest conduction one. Under biaxial strain the crystal is a film on the named plane with a free face, and under uniaxial stress a bar along the named direction with free sides, both by linear elasticity. Slopes are for the printed orientation under each equivalent plane or direction. The series takes at each sign the one that lowers the energy most, as if the defect could turn. Each charge is oriented and turned by itself, so the difference of two charges' printed slopes needn't be a level's. The values hold only for the printed form and its copies under the host's symmetry. Any form on an unlike site or along an unlike bond (basal instead of along c, or the reverse) wasn't strained, though it can lie close in energy and have slopes of the other sign.", "notes": [], "host_crystal": {"space_group": "P6_3mc", "a_b_c_Å": {"HSE06": [3.073, 3.073, 10.056], "DD-r²SCAN": [3.069, 3.069, 10.048], "r²SCAN": [3.078, 3.078, 10.077]}, "volume_per_atom_Å3": {"HSE06": 10.28, "DD-r²SCAN": 10.25, "r²SCAN": 10.33}, "bulk_modulus_GPa": {"HSE06": 232, "DD-r²SCAN": 235, "r²SCAN": 227}, "elastic_constants_in_HSE06_GPa": {"C11": 528, "C12": 115, "C13": 57, "C33": 577, "C44": 171, "C66": 207}, "band_gap_eV": {"HSE06": 3.15, "DD-r²SCAN": 3.51, "r²SCAN": 2.61}, "gap_under_pressure_meV_per_GPa": {"HSE06": 2.3, "DD-r²SCAN": 3.0, "r²SCAN": 2.3, "G₀W₀": 4.4}, "dipole_to_add_per_unit_charge_for_the_conduction_band_in_HSE06_eV": [-2.6, -2.6, 6.8, 0.0, 0.0, 0.0]}, "states": [{"charge": 2, "net_spin_μB": 0, "structure_in_HSE06": {"point_group_within_0.1_Å": "1", "in_words": "One Al has 3 C at 1.92 to 1.93 Å and 1 F at 2.05 Å, and lies 0.16 Å from a site of Si, which in the perfect crystal has 4 neighbours at a mean 1.89 Å. One F has 1 Si at 1.87 Å and 1 Al at 2.05 Å, and lies 0.23 Å from a site of C, which in the perfect crystal has 4 neighbours at a mean 1.88 Å. The host's other largest moves are Si by 0.51 Å and Si by 0.35 Å.", "nearest_atoms_Å": ["Al -0.81 0.56 0.28", "F 0.81 -0.56 -0.28", "Si 0.85 -2.35 0.30", "C -2.27 -0.44 -0.45", "C -0.66 0.49 2.20", "C -0.65 2.34 -0.45", "Si 2.68 0.67 0.34", "Si 0.85 -0.38 -2.80"]}, "Bader_charges_and_volumes_in_HSE06": "Al +2.39 e and 4.3 Å³; F -0.96 e and 11.9 Å³; the perfect host's C -2.86 e and 16.3 Å³; the perfect host's Si +2.86 e and 4.3 Å³", "elastic_dipole_eV": {"HSE06": [11.3, 11.5, 5.7, -0.5, 2.1, 2.2], "DD-r²SCAN": [11.2, 11.3, 5.6, -0.5, 2.2, 2.5], "r²SCAN": [11.3, 11.5, 5.6, -0.5, 2.2, 2.5]}, "relaxation_volume_Å3": {"HSE06": 6.5, "DD-r²SCAN": 6.4, "r²SCAN": 6.7}, "relaxation_volume_with_the_Fermi_level_at_the_conduction_band_Å3": {"HSE06": 7.3, "DD-r²SCAN": 7.3, "r²SCAN": 7.4}, "slopes_of_the_formation_energy": {"meV_per_%_of_biaxial_strain": {"(0 0 1)": {"HSE06": -216, "DD-r²SCAN": -214, "r²SCAN": -218}}, "meV_per_%_of_strain_under_uniaxial_stress": {"[1 0 0]": {"HSE06": -84, "DD-r²SCAN": -85, "r²SCAN": -86}, "[1 1 0]": {"HSE06": -110, "DD-r²SCAN": -112, "r²SCAN": -114}, "[0 1 0]": {"HSE06": -63, "DD-r²SCAN": -60, "r²SCAN": -62}}}}, {"charge": 0, "net_spin_μB": 0, "structure_in_HSE06": {"point_group_within_0.1_Å": "m", "in_words": "One Al has 1 F at 1.86 Å and 3 C at 1.93 to 1.95 Å, and lies 0.18 Å from a site of Si, which in the perfect crystal has 4 neighbours at a mean 1.89 Å. One F lies between the sites, with 1 Si at 1.69 Å and 1 Al at 1.86 Å. A site of C, which in the perfect crystal has 4 neighbours at a mean 1.88 Å, is empty, with 2 Si at 1.89 to 1.90 Å, 1 Al at 2.06 Å and 1 Si at 2.24 Å from its middle. The host's other largest moves are Si by 0.37 Å.", "nearest_atoms_Å": ["Al -0.95 0.55 0.64", "F 0.22 -0.13 -0.63", "Si 0.65 -0.37 -2.25", "Si 0.88 -2.15 0.74", "Si 2.31 0.32 0.74", "C -2.44 -0.46 -0.06", "C -0.81 2.34 -0.05", "C -0.77 0.45 2.58"]}, "Bader_charges_and_volumes_in_HSE06": "Al +2.40 e and 4.2 Å³; F -1.01 e and 10.2 Å³", "elastic_dipole_eV": {"HSE06": [9.3, 1.6, 19.3, -3.2, 5.6, -6.7], "DD-r²SCAN": [9.7, 1.7, 19.5, -3.4, 5.9, -6.9], "r²SCAN": [9.5, 2.1, 19.2, -3.3, 5.7, -6.4]}, "relaxation_volume_Å3": {"HSE06": 7.0, "DD-r²SCAN": 7.0, "r²SCAN": 7.3}, "slopes_of_the_formation_energy": {"meV_per_%_of_biaxial_strain": {"(0 0 1)": {"HSE06": -71, "DD-r²SCAN": -78, "r²SCAN": -82}}, "meV_per_%_of_strain_under_uniaxial_stress": {"[1 0 0], [0 1 0]": {"HSE06": -74, "DD-r²SCAN": -79, "r²SCAN": -77}, "[1 1 0]": {"HSE06": 65, "DD-r²SCAN": 65, "r²SCAN": 56}}}}], "levels": [{"transition": "(+2/0)", "above_the_valence_band_eV": {"HSE06": 1.46, "DD-r²SCAN": 1.59, "r²SCAN": 1.06}, "growth_of_its_distance_from_the_valence_band_meV_per_GPa": {"HSE06": 1, "DD-r²SCAN": 2, "r²SCAN": 2}, "growth_of_its_distance_from_the_conduction_band_meV_per_GPa": {"HSE06": 1, "DD-r²SCAN": 1, "r²SCAN": 0}}], "agreement_of_the_methods": "Each of the defect's volumes and slopes has 3 methods. Of the 10 that aren't close to zero, they agree on every sign, and their range is a median 5% of the largest size.", "series_in_HSE06": {"hydrostatic_pressure": {"volume_change_%": [-1.5, 0.0, 1.5], "pressure_GPa": [3.6, 0.0, -3.38], "band_gap_eV": [3.153, 3.146, 3.138], "charge_+2": {"change_in_formation_energy_meV": [144, 0, -145], "the_same_at_the_conduction_band_meV": [158, 0, -162], "mean_distance_from_Al_to_its_3_nearest_C_Å": [1.915, 1.924, 1.933], "mean_distance_from_F_to_its_1_nearest_Si_Å": [1.891, 1.874, 1.858]}, "charge_0": {"change_in_formation_energy_meV": [151, 0, -153], "mean_distance_from_Al_to_its_1_nearest_F_Å": [1.847, 1.857, 1.867], "mean_distance_from_F_to_its_1_nearest_Si_Å": [1.688, 1.692, 1.695]}, "(+2/0)_above_the_valence_band_eV": [1.468, 1.464, 1.461]}, "biaxial_strain_on_(0 0 1)": {"strain_%": [-2.0, -1.0, 0.0, 1.0, 2.0], "stress_GPa": [-13.7, -6.58, 0.0, 6.06, 11.62], "volume_change_per_unit_strain": 1.8, "band_gap_eV": [2.986, 3.073, 3.146, 3.145, 3.042], "rise_of_the_valence_top_beyond_its_mean_slope_meV": [13, 3, 0, 64, 161], "charge_+2": {"change_in_formation_energy_meV": [431, 218, 0, -103, -155], "the_same_at_the_conduction_band_meV": [111, 72, 0, -105, -363], "mean_distance_from_Al_to_its_3_nearest_C_Å": [1.904, 1.914, 1.924, 1.934, 1.942], "mean_distance_from_F_to_its_1_nearest_Si_Å": [2.007, 1.911, 1.874, 1.851, 1.831]}, "charge_0": {"change_in_formation_energy_meV": [60, 51, 0, -89, -211], "mean_distance_from_Al_to_its_1_nearest_F_Å": [1.883, 1.869, 1.857, 1.848, 1.841], "mean_distance_from_F_to_its_1_nearest_Si_Å": [1.668, 1.68, 1.692, 1.702, 1.713]}, "(+2/0)_above_the_valence_band_eV": [1.279, 1.381, 1.464, 1.472, 1.437]}, "uniaxial_stress_along_[1 0 0]_unless_another_is_named": {"strain_%": [-1.0, 0.0, 1.0], "stress_GPa": [-5.12, 0.0, 4.87], "volume_change_per_unit_strain": 0.71, "band_gap_eV": [3.04, 3.146, 3.069], "rise_of_the_valence_top_beyond_its_mean_slope_meV": [55, 0, 50], "charge_+2": {"direction": ["[0 1 0]", null, "[1 1 0]"], "change_in_formation_energy_meV": [169, 0, -20], "the_same_at_the_conduction_band_meV": [-43, 0, -175], "mean_distance_from_Al_to_its_3_nearest_C_Å": [1.922, 1.924, 1.931], "mean_distance_from_F_to_its_1_nearest_Si_Å": [1.867, 1.874, 1.858]}, "charge_0": {"direction": ["[1 1 0]", null, "[1 0 0]"], "change_in_formation_energy_meV": [-76, 0, -82], "mean_distance_from_Al_to_its_1_nearest_F_Å": [1.857, 1.857, 1.852], "mean_distance_from_F_to_its_1_nearest_Si_Å": [1.692, 1.692, 1.699]}, "(+2/0)_above_the_valence_band_eV": [1.342, 1.464, 1.434]}}, "run_times": ["HSE06 relaxation and search for lower states of the perfect supercell, in the DFT code (160 atoms): 21 s on one H100.", "HSE06 relaxation and search for lower states, in the DFT code, 2 runs (160 atoms): 23 s each on one H100.", "HSE06 relaxations and searches for lower states under strain of the perfect supercell, in the DFT code, 5 runs (160 atoms): 33 to 60 s each on one H200.", "HSE06 relaxations and searches for lower states under strain, in the DFT code, 2 runs (160 atoms): 129 to 133 s each on one H100.", "DD-r²SCAN relaxation and search for lower states of the perfect supercell, in the DFT code (160 atoms): 26 s on one H100.", "DD-r²SCAN relaxation and search for lower states, in the DFT code, 2 runs (160 atoms): 31 to 34 s each on one H100.", "r²SCAN relaxation and search for lower states of the perfect supercell, in the DFT code (160 atoms): 89 s on 8 vCPUs (AMD EPYC).", "r²SCAN relaxation and search for lower states, in the DFT code, 2 runs (160 atoms): 120 to 139 s each on 8 vCPUs (AMD EPYC 9755)."]}